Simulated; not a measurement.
{"series": "Ordered monolayers: R = 11-aminoundecyl; R–COOH → RCOO* + ½ H₂", "what_changes": "the face", "about": "These values are gathered from the members' own records, and the series may have further members that aren't given here. A pair of members is compared in the methods that have both. The methods disagree on it if two put it in opposite orders, each by more than any stated margin, and it's otherwise too close to tell if one is within that margin. Signs are counted likewise. A percentage is null where the mean size is within the margin. Agreement between methods doesn't show that they're right.", "quantities": [{"quantity": "the energy of the equation, per molecule, in eV", "methods_and_checks": ["Plane-wave PAW DFT in VASP 6.6.1, at 0 K with no vibrations. rev-vdW-DF2 relaxed the structures, and r²SCAN+rVV10, optB88-vdW and BEEF-vdW are single points on those. Each member's value is that of its density nearest to close packing, of up to three, leaving out any so crowded that a sparser layer is over 0.1 eV lower per molecule and lower even per area, and if possible any with an unbound molecule. Its note gives that density, which also moves its values. These calculations missed our marks against measured monolayers, as their changes of work function are off by 69 to 87%, mostly too negative, and their energies are unchecked. A second, harder search of 55 random layers found a packing over 0.1 eV lower for 3 of them, by up to 0.3 eV (16%). It moved their changes of work function, which depend strongly on the packing, by about 0.14 eV (12%) on average, and by up to 1.6 eV."], "members": [{"member": "bare Ag(111)", "note": "At 4.63 molecules per nm².", "rev-vdW-DF2": -1.16, "r²SCAN+rVV10": -1.42, "optB88-vdW": -1.69, "BEEF-vdW": -0.75}, {"member": "bare Au(111)", "note": "At 4.58 molecules per nm².", "rev-vdW-DF2": -0.69, "r²SCAN+rVV10": -0.78, "optB88-vdW": -1.18, "BEEF-vdW": -0.26}, {"member": "bare Co(0001)", "note": "At 4.76 molecules per nm².", "rev-vdW-DF2": -2.02, "r²SCAN+rVV10": -2.1, "optB88-vdW": -2.53, "BEEF-vdW": -1.55}, {"member": "bare Cu(100)", "note": "At 4.51 molecules per nm².", "rev-vdW-DF2": -1.88, "r²SCAN+rVV10": -2.14, "optB88-vdW": -2.38, "BEEF-vdW": -1.55}, {"member": "bare Cu(111)", "note": "At 4.55 molecules per nm².", "rev-vdW-DF2": -1.59, "r²SCAN+rVV10": -1.8, "optB88-vdW": -2.11, "BEEF-vdW": -1.22}, {"member": "bare Ir(111)", "note": "At 4.49 molecules per nm². ", "rev-vdW-DF2": -1.71, "r²SCAN+rVV10": -1.89, "optB88-vdW": -2.17, "BEEF-vdW": -1.2}, {"member": "bare Mo(110)", "note": "At 4.77 molecules per nm². A carboxylate has bent over, and binds through its carbon too, with two single C–O bonds. Its dipole is unlike the upright form's.", "rev-vdW-DF2": -3.27, "r²SCAN+rVV10": -3.45, "optB88-vdW": -3.7, "BEEF-vdW": -2.46}, {"member": "bare Ni(111)", "note": "At 4.81 molecules per nm².", "rev-vdW-DF2": -1.85, "r²SCAN+rVV10": -2.17, "optB88-vdW": -2.38, "BEEF-vdW": -1.4}, {"member": "bare NiAl(110)", "note": "At 4.33 molecules per nm².", "rev-vdW-DF2": -2.51, "r²SCAN+rVV10": -2.52, "optB88-vdW": -3.06, "BEEF-vdW": -2.17}, {"member": "bare Pt(111)", "note": "At 5.00 molecules per nm².", "rev-vdW-DF2": -1.18, "r²SCAN+rVV10": -1.36, "optB88-vdW": -1.65, "BEEF-vdW": -0.58}, {"member": "bare Rh(111)", "note": "At 4.60 molecules per nm².", "rev-vdW-DF2": -1.79, "r²SCAN+rVV10": -2.01, "optB88-vdW": -2.28, "BEEF-vdW": -1.25}, {"member": "bare Ru(0001)", "note": "At 4.54 molecules per nm².", "rev-vdW-DF2": -2.26, "r²SCAN+rVV10": -2.47, "optB88-vdW": -2.74, "BEEF-vdW": -1.7}, {"member": "bare RuAl(110)", "note": "At 5.32 molecules per nm².", "rev-vdW-DF2": -2.36, "r²SCAN+rVV10": -2.44, "optB88-vdW": -2.89, "BEEF-vdW": -1.77}, {"member": "bare Ta(110)", "note": "At 4.35 molecules per nm². A carboxylate has bent over, and binds through its carbon too, with two single C–O bonds. Its dipole is unlike the upright form's.", "rev-vdW-DF2": -4.25, "r²SCAN+rVV10": -4.66, "optB88-vdW": -4.65, "BEEF-vdW": -3.61}, {"member": "bare TiN(100)", "note": "At 4.48 molecules per nm².", "rev-vdW-DF2": -3.24, "r²SCAN+rVV10": -3.5, "optB88-vdW": -3.82, "BEEF-vdW": -2.89}, {"member": "bare W(110)", "note": "At 4.72 molecules per nm². A carboxylate has bent over, and binds through its carbon too, with two single C–O bonds. Its dipole is unlike the upright form's.", "rev-vdW-DF2": -3.18, "r²SCAN+rVV10": -3.34, "optB88-vdW": -3.58, "BEEF-vdW": -2.39}], "agreement": {"margin": 0.1, "all methods": {"on_each_member's_sign": {"agree": 16, "disagree": 0}, "on_each_pair's_order": {"agree": 104, "disagree": 0, "too_close_to_tell": 16}}, "r²SCAN+rVV10 against rev-vdW-DF2": {"on_each_member's_sign": {"agree": 16, "disagree": 0}, "on_each_pair's_order": {"agree": 105, "disagree": 0, "too_close_to_tell": 15}, "mean_difference": -0.194, "mean_absolute_difference_as_percent_of_the_mean_size": 8.9, "mean_absolute_difference_in_changes_between_members_as_percent_of_their_mean_size": 10.7}, "optB88-vdW against rev-vdW-DF2": {"on_each_member's_sign": {"agree": 16, "disagree": 0}, "on_each_pair's_order": {"agree": 110, "disagree": 0, "too_close_to_tell": 10}, "mean_difference": -0.492, "mean_absolute_difference_as_percent_of_the_mean_size": 22.5, "mean_absolute_difference_in_changes_between_members_as_percent_of_their_mean_size": 5.5}, "BEEF-vdW against rev-vdW-DF2": {"on_each_member's_sign": {"agree": 16, "disagree": 0}, "on_each_pair's_order": {"agree": 108, "disagree": 0, "too_close_to_tell": 12}, "mean_difference": 0.512, "mean_absolute_difference_as_percent_of_the_mean_size": 23.4, "mean_absolute_difference_in_changes_between_members_as_percent_of_their_mean_size": 16.1}}}, {"quantity": "the change of work function, in eV", "methods_and_checks": ["Plane-wave PAW DFT in VASP 6.6.1, at 0 K with no vibrations. rev-vdW-DF2 relaxed the structures, and r²SCAN+rVV10, optB88-vdW and BEEF-vdW are single points on those. Each member's value is that of its density nearest to close packing, of up to three, leaving out any so crowded that a sparser layer is over 0.1 eV lower per molecule and lower even per area, and if possible any with an unbound molecule. Its note gives that density, which also moves its values. These calculations missed our marks against measured monolayers, as their changes of work function are off by 69 to 87%, mostly too negative, and their energies are unchecked. A second, harder search of 55 random layers found a packing over 0.1 eV lower for 3 of them, by up to 0.3 eV (16%). It moved their changes of work function, which depend strongly on the packing, by about 0.14 eV (12%) on average, and by up to 1.6 eV."], "members": [{"member": "bare Ag(111)", "note": "At 4.63 molecules per nm².", "rev-vdW-DF2": -0.47, "r²SCAN+rVV10": -0.39, "optB88-vdW": -0.45, "BEEF-vdW": -0.22}, {"member": "bare Au(111)", "note": "At 4.58 molecules per nm².", "rev-vdW-DF2": -0.88, "r²SCAN+rVV10": -0.73, "optB88-vdW": -0.81, "BEEF-vdW": -0.59}, {"member": "bare Co(0001)", "note": "At 4.76 molecules per nm².", "rev-vdW-DF2": -2.48, "r²SCAN+rVV10": -2.54, "optB88-vdW": -2.43, "BEEF-vdW": -2.25}, {"member": "bare Cu(100)", "note": "At 4.51 molecules per nm².", "rev-vdW-DF2": -1.57, "r²SCAN+rVV10": -1.62, "optB88-vdW": -1.51, "BEEF-vdW": -1.35}, {"member": "bare Cu(111)", "note": "At 4.55 molecules per nm².", "rev-vdW-DF2": -1.96, "r²SCAN+rVV10": -2.03, "optB88-vdW": -1.9, "BEEF-vdW": -1.74}, {"member": "bare Ir(111)", "note": "At 4.49 molecules per nm². ", "rev-vdW-DF2": -2.36, "r²SCAN+rVV10": -2.36, "optB88-vdW": -2.3, "BEEF-vdW": -2.18}, {"member": "bare Mo(110)", "note": "At 4.77 molecules per nm². A carboxylate has bent over, and binds through its carbon too, with two single C–O bonds. Its dipole is unlike the upright form's.", "rev-vdW-DF2": -1.68, "r²SCAN+rVV10": -1.73, "optB88-vdW": -1.61, "BEEF-vdW": -1.47}, {"member": "bare Ni(111)", "note": "At 4.81 molecules per nm².", "rev-vdW-DF2": -2.42, "r²SCAN+rVV10": -2.3, "optB88-vdW": -2.36, "BEEF-vdW": -2.18}, {"member": "bare NiAl(110)", "note": "At 4.33 molecules per nm².", "rev-vdW-DF2": -2.6, "r²SCAN+rVV10": -2.76, "optB88-vdW": -2.56, "BEEF-vdW": -2.48}, {"member": "bare Pt(111)", "note": "At 5.00 molecules per nm².", "rev-vdW-DF2": -2.31, "r²SCAN+rVV10": -2.31, "optB88-vdW": -2.25, "BEEF-vdW": -2.1}, {"member": "bare Rh(111)", "note": "At 4.60 molecules per nm².", "rev-vdW-DF2": -2.32, "r²SCAN+rVV10": -2.27, "optB88-vdW": -2.26, "BEEF-vdW": -2.07}, {"member": "bare Ru(0001)", "note": "At 4.54 molecules per nm².", "rev-vdW-DF2": -2.45, "r²SCAN+rVV10": -2.48, "optB88-vdW": -2.39, "BEEF-vdW": -2.23}, {"member": "bare RuAl(110)", "note": "At 5.32 molecules per nm².", "rev-vdW-DF2": -1.93, "r²SCAN+rVV10": -1.99, "optB88-vdW": -1.87, "BEEF-vdW": -1.78}, {"member": "bare Ta(110)", "note": "At 4.35 molecules per nm². A carboxylate has bent over, and binds through its carbon too, with two single C–O bonds. Its dipole is unlike the upright form's.", "rev-vdW-DF2": -2.38, "r²SCAN+rVV10": -2.57, "optB88-vdW": -2.31, "BEEF-vdW": -2.26}, {"member": "bare TiN(100)", "note": "At 4.48 molecules per nm².", "rev-vdW-DF2": -0.74, "r²SCAN+rVV10": -0.63, "optB88-vdW": -0.69, "BEEF-vdW": -0.56}, {"member": "bare W(110)", "note": "At 4.72 molecules per nm². A carboxylate has bent over, and binds through its carbon too, with two single C–O bonds. Its dipole is unlike the upright form's.", "rev-vdW-DF2": -1.96, "r²SCAN+rVV10": -2.08, "optB88-vdW": -1.87, "BEEF-vdW": -1.82}], "agreement": {"margin": 0.3, "all methods": {"on_each_member's_sign": {"agree": 15, "disagree": 0, "too_close_to_tell": 1}, "on_each_pair's_order": {"agree": 75, "disagree": 0, "too_close_to_tell": 45}}, "r²SCAN+rVV10 against rev-vdW-DF2": {"on_each_member's_sign": {"agree": 16, "disagree": 0}, "on_each_pair's_order": {"agree": 75, "disagree": 0, "too_close_to_tell": 45}, "mean_difference": -0.0175, "mean_absolute_difference_as_percent_of_the_mean_size": 4.3, "mean_absolute_difference_in_changes_between_members_as_percent_of_their_mean_size": 15.8}, "optB88-vdW against rev-vdW-DF2": {"on_each_member's_sign": {"agree": 16, "disagree": 0}, "on_each_pair's_order": {"agree": 83, "disagree": 0, "too_close_to_tell": 37}, "mean_difference": 0.0587, "mean_absolute_difference_as_percent_of_the_mean_size": 3.1, "mean_absolute_difference_in_changes_between_members_as_percent_of_their_mean_size": 2.1}, "BEEF-vdW against rev-vdW-DF2": {"on_each_member's_sign": {"agree": 15, "disagree": 0, "too_close_to_tell": 1}, "on_each_pair's_order": {"agree": 80, "disagree": 0, "too_close_to_tell": 40}, "mean_difference": 0.202, "mean_absolute_difference_as_percent_of_the_mean_size": 10.6, "mean_absolute_difference_in_changes_between_members_as_percent_of_their_mean_size": 7.8}}}]}